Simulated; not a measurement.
{"formula": "Bi3AuS5", "space_group": "C2/m", "property": "band gap", "method": {"name": "HSE06, without phonons or spin–orbit coupling, but for the values that name the coupling", "program": "dft"}, "notes": ["The change that spin–orbit coupling makes to the gap is from HSE06 made self-consistent with it.", "The gap with the coupling is the one to compare with measurement.", "In our tests on 16 gaps under 4 eV, HSE06 with the coupling was 0.2 eV narrower than measured on average, and it can be 1 eV narrower in an ionic crystal.", "Coordinates of k are in the reciprocal axes of the conventional cell."], "caution": "Some of these results are doubtful; see the notes after them.", "structure": {"cell": {"a": 13.878, "b": 4.046, "c": 16.172, "beta": 96.01}, "sites": [["Bi", "4i", 0.0475, 0, 0.2768], ["Bi", "4i", 0.2153, 0, 0.609], ["Bi", "4i", 0.2861, 0, 0.1059], ["Au", "2a", 0, 0, 0], ["Au", "2d", 0, 0.5, 0.5], ["S", "4i", 0.0641, 0, 0.8713], ["S", "4i", 0.1694, 0, 0.4323], ["S", "4i", 0.3252, 0, 0.758], ["S", "4i", 0.3374, 0, 0.9569], ["S", "4i", 0.4373, 0, 0.3597]], "relaxed_in": "r²SCAN+rVV10", "starting_structure": "a guess, made by putting other elements into another crystal's structure, and relaxing or resizing it with learned potentials"}, "values": {"band_gap_eV": 0.45, "gap_type": "direct", "valence_top_at": "zone-boundary point k = (1, 0, −0.5)", "conduction_bottom_at": "zone-boundary point k = (1, 0, −0.5)", "least_direct_gap_eV": 0.45, "band_gap_with_spin_orbit_eV": 0.13, "least_direct_gap_with_spin_orbit_eV": 0.13}, "ground_state": {"method": "r²SCAN+rVV10", "program": "dft", "energy_above_hull_meV_per_atom": 45, "band_gap_eV": 0.11, "band_gap_with_spin_orbit_eV": 0.0, "magnetic_order": "none"}, "notes_on_the_results": {"notes": ["In so narrow a gap the coupling may have inverted the bands, which this calculation doesn't check."], "on_the_method": {"known_error": "In our tests on 27 semiconductors to which it gave under 1 eV, HSE06 missed the measured gap by 0.2 eV on average."}}, "run_times": {"this_property": ["HSE06 single point with band energies, 2 runs (18 atoms, 40 k-points): 47 s (bands at 4 k-points) and 53 s (bands at 5 k-points) on 32 vCPUs (AMD EPYC).", "HSE06 single point with band energies, 4 runs (18 atoms): from 39 s (15 k-points, bands at 6 k-points) to 50 s (24 k-points, bands at 4 k-points) on 16 vCPUs (AMD EPYC), summing to 3.0 min.", "HSE06+SOC single point with band energies, 3 runs (18 atoms, 24 k-points): from 7.4 min (bands at 1 k-point) to 8.4 min (bands at 5 k-points) on 16 vCPUs (AMD EPYC), summing to 24 min.", "Together these used 8.0 vCPU-hours."]}}